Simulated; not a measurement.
{"material": "Fd-3m Mg₂GeO₄(110) on F-43m TiNiSn(110)", "family": "junctions of semiconductors and insulators", "design": {"substrate": "TiNiSn", "film": "Mg2GeO4", "fit": 1}, "method": "One abrupt interface between two stoichiometric slabs in vacuum, at 0 K, with the film strained to the substrate. Indices are on the axes of each space group's standard setting. Each crystal was relaxed beforehand in r²SCAN+rVV10 in VASP. The learned potential PET-MAD ranked its faces and endings, and with D3 chose the arrangement, and but for magnetic metals and some other magnets set the film's thinning and inner displacements and each slab's far face, which DFT holds as they are. r²SCAN+rVV10 in our DFT code (PAW, 480 eV, dipole correction) relaxed up to 6 Å on each side of the interface, and the same atoms of each slab alone, for up to three pairs of endings. The values are those of the pair with the highest work of separation less the cost of its two cuts, which is the potential's. That pair's bare film is then compared, by its shape, with a table, made once beforehand, of the substrates that this library's calculations relaxed for the same cut of its face. Here the most like of them lies clearly above the lowest in a cell that tiles this one, of those with no more paired anions. So the film is also started from that lowest slab, strained to fit, and relaxed and run in the same way as the search's. It ends 0.18 J/m² lower, so the work of separation, the film's bare levels and the dipole are that film's. The field that carries the film's band edges to the interface in the joined cell is still fitted with the search's own film. Band edges are those of the unstrained bulk crystals in HSE06, plus any spin–orbit shift, lined up by the atoms' potentials in each slab's middle, and followed to the interface along any field there. The spin–orbit shifts of TiNiSn and Mg₂GeO₄ are from r²SCAN in VASP.", "check_against_measurements": {"summary": "The valence offsets were compared with published measurements on 103 pairs, whatever face was measured, and the conduction offsets on 40, many of them derived from measured gaps. They were 0.91 and 0.93 eV off (root mean square). Half of the valence offsets were within 0.38 eV, but 19 missed by over 1 eV, and the worst by 3.9 eV. Sorted afterwards, those with a face that is said to be made neutral by a partly filled plane, or with a warning of a field, did no better than predicting no change, and those with a gap of over 6 eV were about 1.2 eV off. The work and the dipole are unchecked. About a fifth of the library was added after this comparison: most of its magnets, ordered alloys and semimetals, every crystal of over 24 atoms, and those with Pr, Nd or a noble gas.", "properties": {"valence offset": {"bar": "missed, with a mean error in a change of 0.92 eV, against a bar of 0.35 and 1.76 for predicting no change", "least_change_taken_as_resolved": "0.95 eV"}, "conduction offset": {"bar": "missed, with a mean error in a change of 0.70 eV, against a bar of 0.35 and 1.42 for predicting no change", "least_change_taken_as_resolved": "0.95 eV"}}}, "known_limit": "Our DFT code often warns that a k-mesh, which is shifted off Γ, lacks the crystal's symmetry. For 107 bulk crystals with that warning, the HSE06 gaps were within 0.1 eV of VASP's. Its effect on the slabs is untested.", "warnings": ["Nothing tests how far the two crystals would react in time, or whether this interface could be grown. Other faces, endings or oxygen contents can give very different values."], "caution": "Some of these results are doubtful; see the notes after them.", "substrate": {"formula": "TiNiSn", "space_group": "F-43m", "lattice_lengths_A": [5.893, 5.893, 5.893], "face": "(110)", "cells_in_the_ending": 1, "outer_planes_before_relaxing": "TiNiSn, TiNiSn at 2.1 Å", "on_the_relaxed_bare_face": "each element's outermost atom lies at a depth of 0.0 Å for Sn, 0.3 Å for Ti and 0.3 Å for Ni", "hse06_gap_eV": 0.6, "r2scan_rvv10_gap_without_spin_orbit_coupling_eV": 0.54, "spin_orbit_coupling_included": true, "bare_ionisation_energy_eV": 4.87, "bare_electron_affinity_eV": 4.27}, "film": {"formula": "Mg2GeO4", "space_group": "Fd-3m", "lattice_lengths_A": [8.221, 8.221, 8.221], "face": "(110)", "cells_in_the_ending": 1, "outer_planes_before_relaxing": "MgO₂, Mg₂Ge₂O₄ at 1.5 Å, Mg₂O₄ at 2.9 Å (the cut goes through a plane of Mg₂O₄, and leaves it partly filled, with MgO₂)", "on_the_relaxed_bare_face": "each element's outermost atom lies at a depth of 0.0 Å for Mg, 0.2 Å for O and 1.2 Å for Ge", "note": "The lattice lengths are the unstrained crystal's, and the bare levels the strained film's.", "hse06_gap_eV": 5.25, "r2scan_rvv10_gap_without_spin_orbit_coupling_eV": 4.12, "spin_orbit_coupling_included": true, "bare_ionisation_energy_eV": 8.12, "bare_electron_affinity_eV": 2.87}, "fit": "1 cell of Mg₂GeO₄(110) on 2 of TiNiSn(110), with [1-10] along [001], in 49.1 Å² and 164 atoms; the film is strained by +1.4% and +1.4% in the plane and −0.6% along its normal", "values": {"valence_offset_eV": -3.31, "conduction_offset_eV": 1.34, "work_of_separation_J_per_m2": 2.49, "shortest_distance_across_A": 1.85, "interface_dipole_eV": -0.05, "alignment": "straddling (type I), with the lower conduction edge in TiNiSn and the higher valence edge in TiNiSn"}, "standard_errors": {}, "definitions": {"valence_offset_eV": "The film's valence edge less the substrate's.", "conduction_offset_eV": "The film's conduction edge less the substrate's.", "work_of_separation_J_per_m2": "The energy to part the interface into two relaxed slabs, with the film still strained.", "shortest_distance_across_A": "The shortest distance between an atom of the substrate and one of the film.", "interface_dipole_eV": "How far joining raises the film's levels against the substrate's, from where a common vacuum level puts them."}, "search": ["the learned potential PET-MAD, with D3's dispersion, relaxed 32 placings of 2 pairs of endings, and has a work of separation of 2.67 J/m² for this one, against its own bare slabs", "TiNiSn ends, before relaxing and in one cell of its face, in TiNiSn, TiNiSn at 2.1 Å", "Mg₂GeO₄ ends, before relaxing and in one cell of its face, in MgO₂, Mg₂Ge₂O₄ at 1.5 Å, Mg₂O₄ at 2.9 Å (the cut goes through a plane of Mg₂O₄, and leaves it partly filled, with MgO₂)"], "other_endings": ["with Mg₂GeO₄ ending in another arrangement of the same planes, the search's own cells rank 0.73 J/m² behind in the same DFT, and that pair was taken no further"], "bonding": "shortest distance across 1.85 Å (O–Ti, the film's atom first); contacts within 1.17 times their covalent radii and 0.7 Å of both atoms' shortest: O–Ti 4.1 per nm² at 1.85–1.98 Å, O–Sn 2.0 per nm² at 2.34 Å, Ge–Ni 2.0 per nm² at 2.49 Å, Mg–Sn 4.1 per nm² at 3.16–3.20 Å", "structure": {"cell_A": [[0.0, 5.893, 0.0], [-8.334, 0.0, 0.0], [0.0, 0.0, 56.0]], "symbols": "Ti Ni Sn Ti Ni Sn Ti Ni Sn Ti Ni Sn Ti Ni Sn Ti Ni Sn Ti Ni Sn Ti Ni Sn Ti Ni Sn Ti Ni Sn Ti Ni Sn Ti Ni Sn Ti Ni Sn Ti Ni Sn Ti Ni Sn Ti Ni Sn Ti Ni Sn Ti Ni Sn Ti Ni Sn Ti Ni Sn Ti Ni Sn Ti Ni Sn O Mg O Mg Mg Ge Ge O O O O O O Mg Mg O O Mg Mg Ge Ge O O O O O O Mg Mg O O Mg Mg Ge Ge O O O O O O Mg Mg O O Mg Mg Ge Ge O O O O O O Mg Mg O O Mg Mg Ge Ge O O O O O O Mg Mg O O Mg Mg Ge Ge O O O O O O Mg Mg O O Mg Mg Ge Ge O O O O O Mg O", "substrate_atoms": 66, "positions_from_the_learned_potential_A": [[-4.17, 5.79, 7.01], [-2.08, 4.35, 7.0], [-4.17, 2.87, 6.72], [-2.08, 2.94, 8.91], [-4.17, 1.46, 8.95], [-2.08, 0.01, 8.99], [-4.17, 0.0, 11.04], [-2.08, 4.42, 11.04], [-4.17, 2.95, 11.02], [-2.08, 2.95, 13.11], [-4.17, 1.47, 13.11], [-2.08, 0.0, 13.11], [-4.17, 0.0, 15.19], [-2.08, 4.42, 15.19], [-4.17, 2.95, 15.19], [-2.08, 2.95, 17.27], [-4.17, 1.47, 17.27], [-2.08, 0.0, 17.27], [-4.17, 0.0, 19.36], [-2.08, 4.42, 19.36], [-4.17, 2.95, 19.36], [-2.08, 2.95, 21.44], [-4.17, 1.47, 21.44], [-2.08, 0.0, 21.44], [-4.15, 0.02, 23.51], [-2.08, 4.44, 23.55], [-4.16, 2.97, 23.49], [-2.08, 2.93, 25.56], [-4.17, 1.5, 25.58], [-2.09, 5.87, 25.68], [-4.34, 0.13, 27.59], [-1.95, 4.53, 27.85], [-4.12, 3.24, 27.48], [-8.33, 5.79, 7.01], [-6.25, 4.35, 7.0], [-8.33, 2.87, 6.72], [-6.25, 2.94, 8.91], [-8.33, 1.46, 8.95], [-6.25, 0.01, 8.99], [-8.33, 0.0, 11.04], [-6.25, 4.42, 11.04], [-0.0, 2.95, 11.02], [-6.25, 2.95, 13.11], [0.0, 1.47, 13.11], [-6.25, 0.0, 13.11], [0.0, 0.0, 15.19], [-6.25, 4.42, 15.19], [0.0, 2.95, 15.19], [-6.25, 2.95, 17.27], [0.0, 1.47, 17.27], [-6.25, 0.0, 17.27], [0.0, 0.0, 19.36], [-6.25, 4.42, 19.36], [0.0, 2.95, 19.36], [-6.25, 2.95, 21.44], [0.0, 1.47, 21.44], [-6.25, 0.0, 21.44], [-0.03, 0.01, 23.51], [-6.25, 4.42, 23.5], [-0.0, 2.95, 23.52], [-6.23, 2.97, 25.55], [-0.03, 1.46, 25.62], [-6.29, 0.05, 25.51], [-8.28, 0.02, 27.73], [-6.25, 4.52, 27.56], [-8.28, 3.1, 27.51], [-0.62, 1.38, 49.28], [-2.5, 1.38, 49.25], [-4.39, 1.39, 49.18], [-4.93, 2.71, 47.89], [-4.93, 0.06, 47.89], [-1.91, 4.33, 47.42], [-7.92, 1.38, 47.92], [-6.88, 5.86, 47.82], [-2.72, 5.75, 47.89], [-6.88, 2.81, 47.82], [-2.72, 2.91, 47.9], [-4.77, 1.38, 46.34], [-4.76, 4.33, 46.52], [-6.88, 4.33, 46.56], [-2.74, 1.38, 46.4], [-0.68, 1.39, 46.39], [-0.58, 4.33, 46.34], [-0.58, 5.84, 44.95], [-0.58, 2.82, 44.95], [-5.86, 1.39, 44.96], [-3.81, 4.33, 44.98], [-2.72, 2.91, 45.01], [-6.86, 2.86, 44.95], [-2.72, 5.76, 45.01], [-6.86, 5.8, 44.95], [-0.63, 4.33, 43.52], [-0.63, 1.39, 43.52], [-2.72, 1.39, 43.52], [-6.88, 4.33, 43.52], [-4.8, 4.33, 43.51], [-4.8, 1.38, 43.51], [-4.8, 2.86, 42.07], [-4.8, 5.8, 42.07], [-1.68, 4.34, 42.07], [-7.92, 1.38, 42.07], [-6.88, 5.81, 42.07], [-2.72, 5.8, 42.07], [-6.9, 2.84, 42.07], [-2.7, 2.88, 42.07], [-4.8, 1.38, 40.64], [-4.8, 4.33, 40.64], [-6.89, 4.33, 40.63], [-2.72, 1.39, 40.63], [-0.63, 1.39, 40.62], [-0.63, 4.33, 40.62], [-0.63, 5.8, 39.19], [-0.63, 2.86, 39.18], [-5.85, 1.39, 39.19], [-3.76, 4.32, 39.19], [-2.72, 2.86, 39.18], [-6.89, 2.86, 39.19], [-2.73, 5.79, 39.19], [-6.87, 5.82, 39.18], [-0.63, 4.33, 37.75], [-0.63, 1.39, 37.75], [-2.72, 1.39, 37.74], [-6.88, 4.33, 37.74], [-4.8, 4.33, 37.73], [-4.8, 1.38, 37.73], [-4.8, 2.86, 36.3], [-4.8, 5.8, 36.3], [-1.68, 4.34, 36.3], [-7.92, 1.38, 36.3], [-6.88, 5.81, 36.3], [-2.72, 5.8, 36.3], [-6.9, 2.84, 36.3], [-2.7, 2.88, 36.3], [-4.8, 1.38, 34.86], [-4.8, 4.33, 34.86], [-6.89, 4.33, 34.85], [-2.72, 1.39, 34.85], [-0.63, 1.39, 34.85], [-0.63, 4.33, 34.85], [-0.65, 5.78, 33.39], [-0.64, 2.88, 33.39], [-5.88, 1.39, 33.46], [-3.75, 4.33, 33.41], [-2.72, 2.87, 33.43], [-6.9, 2.85, 33.39], [-2.72, 5.79, 33.44], [-6.89, 5.81, 33.38], [-0.65, 4.32, 31.85], [-0.63, 1.38, 31.96], [-2.74, 1.4, 32.04], [-6.94, 4.3, 31.83], [-4.8, 4.3, 31.95], [-4.8, 1.38, 32.04], [-4.78, 2.78, 30.6], [-4.8, 5.83, 30.69], [-1.72, 4.36, 30.32], [-7.73, 1.37, 30.69], [-6.79, 5.81, 30.5], [-2.77, 5.81, 30.68], [-6.76, 2.8, 30.51], [-2.75, 2.83, 30.54], [-4.42, 1.22, 29.08], [-2.34, 1.32, 29.32], [-0.34, 1.35, 29.13]], "relaxed_positions_A": [[-4.17, 5.79, 7.01], [-2.08, 4.35, 7.0], [-4.17, 2.87, 6.72], [-2.08, 2.94, 8.91], [-4.17, 1.46, 8.95], [-2.08, 0.01, 8.99], [-4.17, 0.0, 11.04], [-2.08, 4.42, 11.04], [-4.17, 2.95, 11.02], [-2.08, 2.95, 13.11], [-4.17, 1.47, 13.11], [-2.08, 0.0, 13.11], [-4.17, 0.0, 15.19], [-2.08, 4.42, 15.19], [-4.17, 2.95, 15.19], [-2.08, 2.95, 17.27], [-4.17, 1.47, 17.27], [-2.08, 0.0, 17.27], [-4.17, 0.0, 19.36], [-2.08, 4.42, 19.36], [-4.17, 2.95, 19.36], [-2.08, 2.95, 21.44], [-4.17, 1.47, 21.44], [-2.08, 0.0, 21.44], [-4.14, 0.0, 23.53], [-2.07, 4.43, 23.55], [-4.15, 2.96, 23.5], [-2.07, 2.91, 25.62], [-4.16, 1.5, 25.6], [-2.08, 5.86, 25.7], [-4.36, 0.14, 27.62], [-1.93, 4.51, 27.86], [-4.14, 3.22, 27.5], [-8.33, 5.79, 7.01], [-6.25, 4.35, 7.0], [-8.33, 2.87, 6.72], [-6.25, 2.94, 8.91], [-8.33, 1.46, 8.95], [-6.25, 0.01, 8.99], [-8.33, 0.0, 11.04], [-6.25, 4.42, 11.04], [-0.0, 2.95, 11.02], [-6.25, 2.95, 13.11], [0.0, 1.47, 13.11], [-6.25, 0.0, 13.11], [0.0, 0.0, 15.19], [-6.25, 4.42, 15.19], [0.0, 2.95, 15.19], [-6.25, 2.95, 17.27], [0.0, 1.47, 17.27], [-6.25, 0.0, 17.27], [0.0, 0.0, 19.36], [-6.25, 4.42, 19.36], [0.0, 2.95, 19.36], [-6.25, 2.95, 21.44], [0.0, 1.47, 21.44], [-6.25, 0.0, 21.44], [-0.02, -0.01, 23.52], [-6.25, 4.4, 23.49], [-0.01, 2.94, 23.53], [-6.23, 2.92, 25.56], [-0.02, 1.46, 25.64], [-6.28, 0.02, 25.51], [-8.24, 0.0, 27.78], [-6.23, 4.51, 27.54], [-8.26, 3.08, 27.55], [-0.64, 1.4, 49.29], [-2.51, 1.4, 49.26], [-4.4, 1.41, 49.2], [-4.94, 2.73, 47.9], [-4.94, 0.08, 47.9], [-1.92, 4.35, 47.43], [-7.93, 1.41, 47.93], [-6.89, 5.88, 47.83], [-2.73, 5.77, 47.9], [-6.9, 2.83, 47.83], [-2.73, 2.93, 47.91], [-4.78, 1.41, 46.36], [-4.77, 4.35, 46.53], [-6.89, 4.35, 46.57], [-2.75, 1.41, 46.41], [-0.7, 1.41, 46.41], [-0.6, 4.35, 46.35], [-0.59, 5.86, 44.96], [-0.59, 2.84, 44.96], [-5.88, 1.41, 44.97], [-3.82, 4.35, 44.99], [-2.73, 2.93, 45.02], [-6.87, 2.89, 44.96], [-2.73, 5.78, 45.02], [-6.88, 5.82, 44.96], [-0.65, 4.35, 43.54], [-0.65, 1.41, 43.54], [-2.73, 1.41, 43.53], [-6.9, 4.35, 43.53], [-4.81, 4.36, 43.52], [-4.81, 1.4, 43.52], [-4.81, 2.88, 42.09], [-4.81, 5.83, 42.09], [-1.69, 4.36, 42.09], [-7.94, 1.4, 42.09], [-6.9, 5.83, 42.09], [-2.73, 5.82, 42.09], [-6.91, 2.86, 42.09], [-2.71, 2.9, 42.09], [-4.81, 1.4, 40.65], [-4.81, 4.36, 40.65], [-6.9, 4.35, 40.64], [-2.73, 1.41, 40.64], [-0.65, 1.41, 40.64], [-0.65, 4.35, 40.63], [-0.65, 5.83, 39.2], [-0.65, 2.88, 39.2], [-5.86, 1.41, 39.2], [-3.77, 4.35, 39.2], [-2.73, 2.88, 39.2], [-6.9, 2.88, 39.2], [-2.74, 5.81, 39.2], [-6.88, 5.85, 39.2], [-0.65, 4.35, 37.76], [-0.65, 1.41, 37.76], [-2.73, 1.41, 37.75], [-6.9, 4.35, 37.75], [-4.81, 4.36, 37.75], [-4.81, 1.4, 37.75], [-4.81, 2.88, 36.31], [-4.81, 5.83, 36.31], [-1.69, 4.36, 36.31], [-7.94, 1.4, 36.31], [-6.9, 5.83, 36.31], [-2.73, 5.82, 36.31], [-6.91, 2.86, 36.31], [-2.71, 2.9, 36.31], [-4.81, 1.4, 34.87], [-4.81, 4.36, 34.87], [-6.9, 4.35, 34.86], [-2.73, 1.41, 34.86], [-0.65, 1.41, 34.86], [-0.65, 4.35, 34.86], [-0.66, 5.8, 33.39], [-0.65, 2.9, 33.4], [-5.89, 1.41, 33.46], [-3.76, 4.35, 33.42], [-2.73, 2.9, 33.44], [-6.91, 2.87, 33.41], [-2.73, 5.81, 33.45], [-6.9, 5.83, 33.4], [-0.66, 4.35, 31.86], [-0.65, 1.41, 31.98], [-2.75, 1.42, 32.05], [-6.94, 4.33, 31.85], [-4.81, 4.33, 31.97], [-4.81, 1.4, 32.04], [-4.8, 2.81, 30.6], [-4.82, 5.85, 30.67], [-1.73, 4.39, 30.34], [-7.74, 1.41, 30.71], [-6.82, 5.84, 30.52], [-2.78, 5.84, 30.67], [-6.78, 2.83, 30.54], [-2.75, 2.86, 30.56], [-4.41, 1.28, 29.08], [-2.33, 1.36, 29.3], [-0.33, 1.4, 29.13]], "largest_force_eV_per_A": 0.037}, "notes_on_the_results": {"warnings": ["Mg₂GeO₄'s bare levels, and so the dipole, are those of its partly filled plane, and may be far from a real surface's. So may the line-up, where the crystals hardly bond.", "Alone, the slab of Mg₂GeO₄ has rearranged, moving an atom of O by 1.6 Å. Its bare levels are that slab's, and the work is measured against it.", "The joined cell is the search's own, and wasn't started again from the lower bare film, so it may not be the lowest. A lower one would have a higher work, and could have another line-up and dipole.", "The comparison with measurements had each search's own bare slabs and joined cell, so it doesn't test a work that is found this way."]}, "run_times": ["structure search with the learned potential PET-MAD and D3 (164 atoms): 489 s on 16 vCPUs (AMD EPYC).", "r²SCAN+rVV10 potentials and edges of a bulk crystal in our DFT code, 2 runs (3 to 14 atoms): 4 to 7 s each on 16 vCPUs (AMD EPYC).", "HSE06 band edges of a bulk crystal in our DFT code, 2 runs (3 to 14 atoms): 9 to 12 s each on 16 vCPUs (AMD EPYC, Intel Xeon).", "r²SCAN+rVV10 relaxation of a slab in our DFT code, 5 runs (66 to 164 atoms): 63 to 828 s each on 16 vCPUs (AMD EPYC, Intel Xeon).", "r²SCAN+rVV10 single point of a slab in our DFT code, 5 runs (66 to 164 atoms): 98 to 1,138 s each on 16 vCPUs (AMD EPYC, Intel Xeon).", "r²SCAN+rVV10 relaxation of the film that starts from the table's slab in our DFT code (98 atoms): 224 s on 16 vCPUs (Intel Xeon).", "r²SCAN+rVV10 single point of the film that starts from the table's slab in our DFT code (98 atoms): 116 s on 16 vCPUs (Intel Xeon).", "HSE06 band edges of TiNiSn, at listed points and over the zone, in our DFT code (3 atoms): 10 s on 16 vCPUs (AMD EPYC).", "HSE06 band edges of Mg₂GeO₄, at listed points and over the zone, in our DFT code (14 atoms): 14 s on 16 vCPUs (AMD EPYC)."]}